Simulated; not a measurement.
{"formula": "La5Sn3Se", "space_group": "P6_3/mcm", "property": "Bader charges", "method": {"name": "r²SCAN, with Bader's analysis of the density", "program": "our DFT code", "known_error": "In our tests on over 100 crystals, our DFT code's and VASP's mean charges of an element differed by 0.01 e in the median, and by about 0.3 e at most, in perchlorates, where our DFT code's match a calculation with all the electrons."}, "notes": ["Sites are numbered by element in the order of the structure's list, and are given only where an element's atoms differ by 0.05 e or more.", "A Bader charge is not an oxidation state: in a salt it's usually smaller, and in an alloy it also counts how the atoms share the space.", "Our own script averages the atoms' charges, and gives any maximum of the density on a bond between two like atoms of a non-metal or metalloid to those atoms.", "Electrons between the atoms, as in an electride, count as an atom's unless the density has a maximum there.", "The values leave out spin–orbit coupling."], "caution": "The crystal's structure or ground state is in some doubt; see the notes after the results.", "structure": {"cell": {"a": 9.644, "c": 7.205}, "sites": [["La", "4d", "1/3", "2/3", 0], ["La", "6g", 0.252, 0, 0.25], ["Sn", "6g", 0.6055, 0, 0.25], ["Se", "2b", 0, 0, 0]], "relaxed_in": "r²SCAN", "starting_structure": "a guess, made by putting other elements into another crystal's structure, and relaxing or resizing it with learned potentials"}, "values": {"mean_charges_e": {"La": 1.38, "Sn": -1.86, "Se": -1.34}, "charges_of_unlike_sites_e": {"La1": 1.24, "La2": 1.48}, "mean_basin_volumes_Å3": {"La": 25.8, "Sn": 44.2, "Se": 28.7}}, "ground_state": {"method": "r²SCAN", "program": "our DFT code", "energy_above_hull_meV_per_atom": 0, "magnetic_order": "ferromagnetic"}, "notes_on_the_results": {"notes": ["The remaining notes are on the crystal's structure and ground state.", "DFT often gives a metal weak moments that the real one lacks, so this one's may not be real."]}, "run_times": {"this_property": ["Our DFT code, r²SCAN single point with Bader charges (18 atoms, 175 k-points, spin-polarised): 1.8 min on 16 vCPUs (AMD EPYC)."]}}